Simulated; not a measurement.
{"formula": "ZnZrO3", "space_group": "R-3c", "property": "Raman spectrum", "method": {"name": "harmonic modes at Γ, from force constants, Born charges and Raman tensors by perturbation theory in r²SCAN, with Placzek's formula for a powder's areas at 532 nm and 300 K, off resonance", "program": "The DFT code, with our own scripts for the modes, their symmetries and their areas", "known_error": "In our tests on 40 insulators, half of 110 measured Raman lines were met within 1.4%, and nine in ten within 7%; none of those crystals had an imaginary mode at Γ."}, "notes": ["Strongest means of largest area. Widths aren't calculated, and a narrow line may stand taller.", "Only a few kinds of bond are examined in naming a mode's motion, so it may also stretch others.", "Wavevectors q are in the reciprocal axes of the conventional cell.", "The remaining notes are on the crystal's structure and ground state.", "The gap in r²SCAN is typically 20 to 30% too narrow, by our tests."], "caution": "Some of these results are doubtful; see the notes after them.", "structure": {"cell": {"a": 5.346, "c": 14.573}, "sites": [["Zn", "6a", 0, 0, 0.25], ["Zr", "6b", 0, 0, 0], ["O", "18e", 0.3575, 0, 0.25]], "relaxed_in": "r²SCAN", "starting_structure": "a guess, made by putting other elements into a known structure and scaling its cell"}, "values": {"lines_allowed_by_symmetry": 5, "strongest_line_cm-1": null, "strongest_line_percent_of_area": null, "strongest_line_efficiency_1e-9_per_cm_per_sr": null, "total_efficiency_1e-9_per_cm_per_sr": null, "lines": [{"frequency_cm-1": 158, "symmetry": "Eg", "area_percent_of_strongest": null, "kinetic_energy_and_motion": "Zn 56%, O 44%"}, {"frequency_cm-1": 263, "symmetry": "Eg", "area_percent_of_strongest": null, "kinetic_energy_and_motion": "O 64%, Zn 36%"}, {"frequency_cm-1": 515, "symmetry": "Eg", "area_percent_of_strongest": null, "kinetic_energy_and_motion": "O 98%"}, {"frequency_cm-1": 548, "symmetry": "A1g", "area_percent_of_strongest": null, "kinetic_energy_and_motion": "O 100%; stretches Zn–O"}, {"frequency_cm-1": 551, "symmetry": "Eg", "area_percent_of_strongest": null, "kinetic_energy_and_motion": "O 93%; stretches Zn–O"}], "optical_modes_by_where_symmetry_allows_them": {"Raman": "A1g + 4Eg", "infrared": "3A2u + 5Eu", "neither Raman nor infrared": "2A1u + 3A2g"}, "mean_electronic_permittivity": 4.57}, "ground_state": {"method": "r²SCAN", "program": "dft", "energy_above_hull_meV_per_atom": 98, "magnetic_order": "none"}, "notes_on_the_results": {"notes": ["By the unsettled areas, the line of largest area, at 515 cm⁻¹ and of symmetry Eg, has an efficiency of 201 × 10⁻⁹ per cm and steradian, and 66% of the area of all the lines. Together, they have 307 × 10⁻⁹ per cm and steradian.", "No strongest line or area counts as a value, since the structure is unstable as calculated.", "An imaginary frequency means that in r²SCAN the crystal would distort along that vibration. Moving the atoms along the vibration at 41i cm⁻¹ would lower the space group to R3c.", "An imaginary mode, A2u at 41i cm⁻¹, isn't Raman-active, and so isn't among the lines.", "Its harmonic spectrum, by frozen waves, has a mode of 44i cm⁻¹ at q = (0, 1/2, 1), so the crystal may distort at 0 K, and all of this is for the undistorted structure."]}, "run_times": {"this_property": ["r²SCAN DFPT Γ-point phonons, permittivity and Born charges with their ground state (10 atoms, 108 k-points, further k-points of its own for the field's response): 16 s on 16 vCPUs (AMD EPYC).", "r²SCAN DFPT Raman tensors and χ⁽²⁾ with their ground state (10 atoms, 3×3×3 k-mesh, 4×4×4 k-mesh for the density and further k-points of its own for the field's response): 33 s on 16 vCPUs (AMD EPYC).", "Together these used 13 vCPU-minutes."]}}